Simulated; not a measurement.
{"material": "amorphous As₄₃Si₉Te₄₈", "family": "chalcogenide glasses", "design": {"Ge": 0, "As": 43, "Sb": 0, "Si": 9, "Ga": 0, "chalcogens": {"Te": 100}}, "nominal_atomic_percent": {"As": 43, "Si": 9, "Te": 48.0}, "method": "One small cell of this glass, which a learned potential quenched from the melt. r²SCAN-D3 in the DFT code relaxed the atoms without spin, in a cell whose volume the potential had set, and HSE06 was run on the result. A gap lies between a cell's highest filled and lowest empty levels at Γ. The gap without tail states leaves about four orbitals per hundred atoms out of each band. The formation energy is from the elements' crystals, with no correction. The quench is many orders of magnitude faster than any real melt's, and the glass has no hydrogen or pores, so a deposited film may be denser or lighter. This composition may crystallise or unmix when it is really melted. In tests r²SCAN-D3 lowered the potential's resting cells by 20 to 75 meV/atom, so the potential's structures are approximate.", "check_against_measurements": "None of these values has been checked against measurements.", "atoms_in_the_cell": {"As": 34, "Si": 7, "Te": 38}, "shows_crystalline_order": false, "formation_energy_ev_per_atom": 0.071, "r2scan_gap_ev": 0.585, "r2scan_gap_without_tail_states_ev": 1.189, "hse06_gap_ev": 0.889, "hse06_gap_without_tail_states_ev": 1.55, "relaxation": {"converged": true, "steps": 29, "energy_change_ev": -2.802, "largest_force_left_ev_per_angstrom": 0.047}, "structure_from_the_learned_potential": {"cubic_cell_side_angstrom": 13.597, "positions_angstrom": {"As": [[3.412, 0.493, 1.272], [10.059, 3.603, 13.003], [12.902, 1.485, 10.405], [4.25, 13.075, 5.525], [9.788, 12.765, 10.101], [13.232, 7.836, 13.378], [5.356, 9.668, 6.961], [3.663, 8.154, 0.938], [13.466, 5.936, 4.981], [9.193, 0.517, 3.295], [8.373, 6.662, 10.951], [3.807, 7.731, 9.97], [0.424, 1.496, 8.135], [6.745, 0.879, 3.035], [0.023, 3.943, 7.876], [2.784, 11.799, 2.017], [8.958, 0.806, 5.758], [1.155, 0.941, 0.248], [12.484, 3.992, 12.946], [8.138, 9.72, 1.018], [11.258, 9.207, 2.338], [10.479, 11.513, 8.035], [4.402, 11.308, 3.786], [10.64, 1.451, 9.333], [2.057, 0.581, 5.074], [7.311, 2.885, 10.828], [5.663, 9.311, 9.427], [12.25, 2.53, 4.557], [7.582, 4.423, 7.077], [11.846, 4.392, 6.15], [4.336, 7.421, 6.351], [3.805, 6.253, 2.57], [7.612, 0.842, 12.304], [1.294, 12.294, 12.83]], "Si": [[6.226, 12.191, 2.56], [12.475, 5.843, 0.887], [7.081, 7.423, 9.065], [1.17, 12.603, 3.528], [9.667, 3.172, 10.695], [1.943, 7.466, 12.979], [10.099, 9.262, 8.812]], "Te": [[4.884, 4.844, 12.801], [2.862, 8.049, 4.255], [2.189, 5.183, 11.916], [10.091, 0.994, 13.278], [3.046, 1.909, 8.442], [6.35, 6.154, 3.328], [12.49, 8.45, 8.705], [3.419, 12.686, 11.327], [2.232, 7.666, 7.89], [8.623, 8.035, 7.149], [10.383, 11.02, 0.613], [7.205, 12.681, 9.311], [6.289, 11.412, 0.161], [0.26, 9.198, 1.958], [7.992, 10.666, 3.556], [12.807, 5.649, 10.923], [10.16, 5.355, 9.385], [0.351, 10.684, 5.057], [7.132, 2.041, 8.328], [5.683, 7.481, 12.942], [7.8, 12.103, 6.484], [12.893, 12.507, 11.091], [6.572, 2.192, 0.747], [13.183, 11.176, 8.266], [10.224, 6.526, 1.717], [11.571, 0.488, 6.088], [5.997, 3.968, 4.979], [9.369, 9.083, 11.221], [0.413, 4.879, 2.623], [2.216, 9.367, 11.31], [9.99, 3.033, 3.265], [12.997, 0.039, 2.051], [3.082, 2.151, 3.269], [11.151, 10.6, 4.643], [3.303, 1.862, 11.19], [5.657, 5.366, 8.642], [1.778, 4.443, 6.016], [3.335, 11.32, 7.278]]}}, "structure_relaxed_by_dft": {"cubic_cell_side_angstrom": 13.597, "positions_angstrom": {"As": [[3.464, 0.406, 1.127], [9.701, 3.737, 13.045], [12.815, 1.765, 10.41], [4.396, 13.094, 5.421], [9.736, 12.748, 10.09], [13.215, 7.825, 13.586], [5.312, 9.688, 6.933], [3.64, 8.012, 1.137], [0.018, 5.86, 5.035], [9.34, 0.521, 2.92], [8.421, 6.893, 10.875], [3.822, 7.681, 10.059], [0.323, 1.544, 8.192], [6.885, 0.711, 2.915], [0.043, 3.989, 7.797], [2.861, 11.786, 2.006], [8.743, 0.815, 5.389], [1.198, 0.892, 0.223], [12.16, 4.045, 13.275], [8.36, 9.488, 0.73], [11.26, 9.47, 2.713], [10.819, 11.558, 8.129], [4.563, 11.314, 3.665], [10.474, 1.56, 9.324], [2.276, 0.685, 4.959], [7.038, 2.948, 10.654], [5.552, 9.378, 9.396], [12.263, 2.534, 4.441], [7.549, 4.463, 6.994], [11.837, 4.321, 6.105], [4.25, 7.426, 6.411], [3.768, 6.168, 2.795], [7.089, 1.143, 12.502], [1.139, 12.246, 12.819]], "Si": [[6.495, 12.01, 2.45], [12.326, 5.941, 1.171], [7.042, 7.545, 9.039], [1.3, 12.66, 3.538], [9.399, 3.212, 10.747], [1.925, 7.284, 13.193], [10.204, 9.257, 8.412]], "Te": [[5.369, 4.895, 12.55], [2.617, 7.95, 4.431], [2.089, 5.025, 12.041], [9.628, 1.116, 13.26], [2.961, 1.839, 8.56], [6.314, 6.267, 3.43], [12.325, 8.318, 7.519], [3.314, 12.33, 11.38], [2.237, 7.779, 8.017], [8.435, 8.086, 7.003], [10.609, 10.855, 0.598], [7.395, 12.444, 8.949], [6.486, 11.213, 0.0], [0.174, 9.13, 2.199], [7.874, 10.004, 3.294], [12.964, 5.369, 11.165], [9.944, 5.292, 9.395], [0.392, 11.076, 5.323], [7.25, 1.996, 8.052], [5.75, 7.538, 13.234], [8.011, 12.022, 6.228], [12.707, 12.846, 11.221], [6.29, 2.72, 0.884], [13.047, 10.608, 9.255], [10.343, 6.833, 2.446], [11.36, 0.614, 6.115], [6.11, 3.883, 4.854], [9.958, 8.978, 10.932], [0.385, 4.767, 2.674], [2.172, 9.15, 11.459], [9.991, 3.089, 3.198], [13.081, 13.561, 2.045], [3.347, 2.131, 3.108], [11.376, 11.671, 4.602], [3.414, 1.538, 11.238], [5.734, 5.404, 8.68], [1.966, 4.371, 6.049], [3.345, 11.398, 7.194]]}}, "run_times": ["a learned potential's quench at 0.5 K/ps in LAMMPS, 4 melts to a run, 4 runs (400 atoms): 5,514 to 5,578 s each on 4 vCPUs (AMD EPYC).", "a learned potential's quench of 6 small cells in LAMMPS (79 atoms): 197 s on 4 vCPUs (AMD EPYC).", "r²SCAN-D3 relaxation, 6 runs (79 atoms): 157 to 510 s each on 16 vCPUs (AMD EPYC).", "r²SCAN-D3 single point, 6 runs (79 atoms): 9 to 17 s each on 16 vCPUs (AMD EPYC, Intel Xeon).", "HSE06 single point, 6 runs (79 atoms): 27 to 56 s each on 16 vCPUs (AMD EPYC, Intel Xeon)."]}